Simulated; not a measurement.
{"subject": "Segregation of Cl to the Σ5 (210)[001] symmetric tilt boundary of Mo (bcc)", "series": ["Guests at the Σ5 (210)[001] symmetric tilt boundary of Mo (bcc), in which the guest changes", "Cl at the grain boundaries of Mo (bcc), in which the boundary changes", "Cl at the Σ5 (210)[001] symmetric tilt boundary of bcc metals, in which the host changes"], "method": "Plane-wave PAW r²SCAN, at a cutoff of 450 eV, with no spin–orbit coupling, zero-point energy or entropy. The periodic cell has 146 sites and one guest for every 0.89 nm² of the boundary, 7.0 Å from its images. Its size is fixed, and its second boundary, whose atoms are held, is 13.1 Å away. The learned potential PET-MAD proposed forms at the boundary from 94 starts. r²SCAN relaxed 8 of those forms, mostly the likeliest to be lowest. The perfect crystal, in a cell of 128 sites, was searched likewise. The starts had the guest both on sites and in holes, and an atom that it replaces goes to the perfect crystal. A guest beside a vacancy wasn't tried, and a large one may lie lower there. Relaxations ran to 0.015 eV/Å, looser than the program's default, on 4 k-points with a Gaussian smearing of 0.25 eV. Each energy is a single point on 24 k-points, at a smearing of 0.15 eV, with a search for lower electronic states, extrapolated to no smearing. In those the program solves a few k-points and interpolates to the rest, which isn't its default, and the search's trials take a coarser mesh. The other cells' meshes are about as dense. The other methods are such single points on r²SCAN's lowest structures, scaled to their own volume of Mo: PBEsol (390 eV, lengths × 0.9932) and RPBE (390 eV, lengths × 1.008). Neighbours are an element's atoms up to 1.25 times as far as its nearest. A segregation energy is a form's energy less that of the guest's lowest form in the perfect crystal, so a negative one means that the boundary binds it. Whether the guest would dissolve or precipitate isn't tested.", "known_errors": "In our tests on 14 cases in metals, twice the area moved the lowest segregation energy by 0.04 eV on average (6% of the mean size, and at most 0.20 eV), and the change in the work of separation by 0.05 eV on average (5% of the mean size, and at most 0.39 eV). Harder searches on other potentials found a form over 0.05 eV lower, in the bulk or at the boundary, in none of 40 random cases, and on the faces in 1 of 40.", "lab_check": "This sort missed its lab check, of segregation energies in metals. Differences between guests' enthalpies in one metal were off by 0.43 eV, or 139% of their measured size. The median of three of our higher-energy boundaries stood for a polycrystal. Ours is the lowest site's energy at 0 K, while a measurement is made hot, and averages over many sites.", "clean_boundary": {"method": "r²SCAN", "crystal": "bcc", "sigma": 5, "disorientation_deg": 36.87, "energy_J_m2": 2.16, "excess_volume_A": 0.24, "work_of_separation_J_m2": 4.6, "roomiest_hole_radius_A": 2.07, "roomiest_hole_radius_in_the_bulk_A": 1.76, "repeat_in_coincidence_cells": 4, "found_by": "A search of 8,089 trials on interatomic potentials, ranked by the learned PET-MAD, varied the grains' slide, the boundary's number of atoms and its repeat, at the crystal's composition. r²SCAN relaxed the lowest candidates, and this is the lowest of those that ended soundly, or the simplest that ties with it. Another form lies within 3% of its energy."}, "in_the_perfect_crystal": [{"form": "in place of Mo", "r²SCAN": {"site_without_the_guest": {"neighbours": "14 Mo at a mean 2.91 Å", "Voronoi_volume_A3": 15.6}, "guest_off_that_site_A": 0.47, "guest_to_neighbours_A": {"Mo": [2.49, 2.49, 2.49, 2.49, 2.77, 3.04, 3.05, 3.05, 3.05]}, "guest_Voronoi_volume_A3": 15.7, "largest_move_of_the_host_A": 0.09, "guest_Bader_charge_e": -0.8}}], "at_the_boundary": [{"form": "in place of Mo, on the plane", "such_places_per_nm2": 2.25, "r²SCAN": {"site_without_the_guest": {"neighbours": "9 Mo at a mean 2.73 Å", "Voronoi_volume_A3": 15.8}, "guest_off_that_site_A": 1.1, "guest_to_neighbours_A": {"Mo": [2.43, 2.43, 2.47, 2.49, 2.54, 2.57]}, "guest_Voronoi_volume_A3": 15.7, "largest_move_of_the_host_A": 0.9, "guest_Bader_charge_e": -0.88, "segregation_energy_eV": -2.71}}, {"form": "in place of Mo, on the plane", "such_places_per_nm2": 2.25, "r²SCAN": {"site_without_the_guest": {"neighbours": "9 Mo at a mean 2.75 Å", "Voronoi_volume_A3": 16.4}, "guest_off_that_site_A": 0.89, "guest_to_neighbours_A": {"Mo": [2.43, 2.44, 2.48, 2.49, 2.56, 2.56]}, "guest_Voronoi_volume_A3": 15.8, "largest_move_of_the_host_A": 0.56, "guest_Bader_charge_e": -0.87, "segregation_energy_eV": -2.67}}, {"form": "in place of Mo, on the plane", "such_places_per_nm2": 1.13, "r²SCAN": {"site_without_the_guest": {"neighbours": "8 Mo at a mean 2.70 Å", "Voronoi_volume_A3": 16.4}, "guest_off_that_site_A": 0.34, "guest_to_neighbours_A": {"Mo": [2.46, 2.46, 2.54, 2.54, 2.54, 2.54]}, "guest_Voronoi_volume_A3": 15.9, "largest_move_of_the_host_A": 0.16, "guest_Bader_charge_e": -0.83, "segregation_energy_eV": -2.16}}, {"form": "interstitial, 0.5 Å from the plane", "such_places_per_nm2": 2.25, "r²SCAN": {"nearest_site_of_the_clean_cell_A": 1.88, "guest_to_neighbours_A": {"Mo": [2.31, 2.31, 2.39, 2.4, 2.4, 2.88]}, "guest_Voronoi_volume_A3": 14.6, "largest_move_of_the_host_A": 0.43, "guest_Bader_charge_e": -0.91, "segregation_energy_eV": -1.98}}, {"form": "interstitial, 0.5 Å from the plane", "such_places_per_nm2": 2.25, "r²SCAN": {"nearest_site_of_the_clean_cell_A": 1.88, "guest_to_neighbours_A": {"Mo": [2.31, 2.32, 2.4, 2.4, 2.4, 2.87]}, "guest_Voronoi_volume_A3": 14.6, "largest_move_of_the_host_A": 0.63, "guest_Bader_charge_e": -0.91, "segregation_energy_eV": -1.96}}, {"form": "interstitial, 0.7 Å from the plane", "such_places_per_nm2": 2.25, "r²SCAN": {"nearest_site_of_the_clean_cell_A": 1.61, "guest_to_neighbours_A": {"Mo": [2.23, 2.28, 2.29, 2.42, 2.42]}, "guest_Voronoi_volume_A3": 14.9, "largest_move_of_the_host_A": 0.69, "guest_Bader_charge_e": -0.91, "segregation_energy_eV": -1.44}}, {"form": "in place of Mo, 0.8 Å from the plane (the roomiest site)", "such_places_per_nm2": 2.25, "r²SCAN": {"site_without_the_guest": {"neighbours": "15 Mo at a mean 3.06 Å", "Voronoi_volume_A3": 18.1}, "guest_off_that_site_A": 1.1, "guest_to_neighbours_A": {"Mo": [2.48, 2.54, 2.55, 2.6, 2.62]}, "guest_Voronoi_volume_A3": 19.0, "largest_move_of_the_host_A": 0.25, "guest_Bader_charge_e": -0.75, "segregation_energy_eV": -1.36}}, {"form": "in place of Mo, 2.1 Å from the plane (the tightest site)", "such_places_per_nm2": 2.25, "r²SCAN": {"site_without_the_guest": {"neighbours": "13 Mo at a mean 2.85 Å", "Voronoi_volume_A3": 15.2}, "guest_off_that_site_A": 0.84, "guest_to_neighbours_A": {"Mo": [2.45, 2.47, 2.54, 2.55, 2.57, 2.77, 2.82]}, "guest_Voronoi_volume_A3": 16.0, "largest_move_of_the_host_A": 0.35, "guest_Bader_charge_e": -0.82, "segregation_energy_eV": -1.13}}], "lowest_form": {"segregation_energy_eV": {"r²SCAN": -2.71, "PBEsol": -2.35, "RPBE": -2.34}, "agreement": "The methods agree on the sign. In r²SCAN, PBEsol and RPBE the boundary binds the guest. They span 0.37 eV, or 14% of the largest."}, "cohesion": {"method": "The cell is parted at the weakest cut that was found for the clean boundary (others may be as weak) by 13 Å of vacuum, with a dipole correction, and relaxed. The change in the work of separation is the guest's energy on the faces less that in its lowest form at the boundary (Rice and Wang's measure), so a positive one strengthens it and a negative one embrittles it. This is ideal brittle parting, with no plasticity, and it matters only as far as the guest gathers there. r²SCAN relaxed 8 of the potential's forms on the faces. Some places that would also draw an added Mo atom out of the perfect crystal aren't counted for an added guest.", "lab_check": "This sort passed its lab check, of the sign of a guest's effect on cohesion in metals. Most of those measurements are loose, and the size of the change is unchecked.", "with_the_guest_in_its_lowest_form_on_or_just_under_either_face": {"form": "1.0 Å beyond the outermost plane of a face, with one Mo site left empty 3.0 Å away", "r²SCAN": {"site_without_the_guest": {"neighbours": "7 Mo at a mean 2.77 Å"}, "guest_off_that_site_A": 3.04, "guest_to_neighbours_A": {"Mo": [2.5, 2.5, 2.63]}, "largest_move_of_the_host_A": 0.1, "guest_Bader_charge_e": -0.67, "change_in_work_function_eV": -0.16, "segregation_energy_eV": -6.83}, "change_in_work_of_separation_eV_per_guest": {"r²SCAN": -4.12, "PBEsol": -3.81, "RPBE": -4.1}, "at_this_coverage": {"r²SCAN": {"J_m2": -0.74, "percent_of_the_clean_work": -16.2}}, "agreement": "The methods agree on the sign. In r²SCAN, PBEsol and RPBE it lowers the work of separation of the boundary. They span 0.31 eV, or 8% of the largest."}, "with_the_guest_left_where_that_cut_finds_it": {"form": "1.4 Å beyond the outermost plane of a face, with one Mo site left empty 4.0 Å away", "r²SCAN": {"site_without_the_guest": {"neighbours": "7 Mo at a mean 2.77 Å"}, "guest_off_that_site_A": 4.04, "guest_to_neighbours_A": {"Mo": [2.39, 2.66]}, "largest_move_of_the_host_A": 0.18, "guest_Bader_charge_e": -0.65, "change_in_work_function_eV": 0.21, "segregation_energy_eV": -6.58}, "change_in_work_of_separation_eV_per_guest": {"r²SCAN": -3.87, "PBEsol": -3.55, "RPBE": -3.95}, "at_this_coverage": {"r²SCAN": {"J_m2": -0.7, "percent_of_the_clean_work": -15.2}}, "agreement": "The methods agree on the sign. In r²SCAN, PBEsol and RPBE it lowers the work of this parting, which isn't the easiest. They span 0.40 eV, or 10% of the largest."}}, "structure": {"about": "The lowest form at the boundary, relaxed in r²SCAN, in Å, from the guest outwards. The boundary is normal to z.", "cell": [[12.603, 0.0, 0.0], [0.0, 7.045, 0.0], [0.0, 0.0, 26.192]], "atoms": "Cl 0.00 0.00 0.00; Mo 0.87 1.66 -1.54; Mo -0.91 1.66 1.53; Mo -2.25 -0.97 -0.26; Mo 2.29 -0.93 0.27; Mo 0.65 -0.48 2.41; Mo -0.68 -0.49 -2.43; Mo 2.31 1.67 1.54; Mo -2.35 1.65 -1.54; Mo 2.57 -0.49 -2.32; Mo -2.60 -0.48 2.32; Mo 0.74 -3.30 1.04; Mo -0.77 -3.33 -1.06; Mo -0.90 -2.58 3.05; Mo 0.85 -2.59 -3.07; Mo 2.39 -3.21 -1.03; Mo -2.45 -3.22 1.03; Mo 0.68 2.33 3.71; Mo -0.72 2.32 -3.74; Mo 3.98 1.57 -1.42; Mo -0.90 0.24 4.41; Mo 0.86 0.23 -4.43; Mo 3.80 -0.46 2.41; Mo -3.83 -0.47 -2.39; Mo -4.02 1.58 1.44; Mo 2.26 -2.58 3.08; Mo -2.30 -2.59 -3.08; Mo 2.25 0.24 4.43; Mo 2.44 2.31 -3.70; Mo -2.29 0.23 -4.43; Mo -2.48 2.31 3.69; Mo -4.95 -0.85 -0.05; Mo 4.99 -0.83 0.09; Mo 3.86 -3.27 1.05; Mo -3.90 -3.29 -1.04; Mo 0.68 -1.89 5.15; Mo -0.72 -1.90 -5.17; Mo 4.03 -2.61 -3.05; Mo -4.07 -2.60 3.06; Mo 3.83 2.33 3.72; Mo -3.86 2.32 -3.71; Mo 5.47 1.60 1.47; Mo -5.52 1.58 -1.44; Mo 4.00 0.23 -4.41; Mo 2.43 -1.90 -5.14; Mo -4.04 0.23 4.43; Mo -2.47 -1.90 5.13; Mo 5.66 -0.47 -2.35; Mo -5.69 -0.46 2.38; Mo 5.57 -3.23 -1.03; Mo -5.62 -3.24 1.04; Mo -0.89 3.04 5.83; Mo 0.70 0.93 6.53; Mo 0.84 3.03 -5.85; Mo -0.73 0.93 -6.57; Mo 3.84 -1.89 5.17; Mo -3.87 -1.90 -5.15; Mo 5.39 -2.59 3.07; Mo -5.43 -2.60 -3.05; Mo 2.27 3.04 5.84; Mo -2.30 3.03 -5.85; Mo 5.41 0.24 4.45; Mo -5.45 0.24 -4.42; Mo 2.41 0.93 -6.54; Mo -2.47 0.93 6.53; Mo 5.58 2.31 -3.69; Mo -5.62 2.31 3.72; Mo -0.88 -1.17 7.24; Mo 0.83 -1.18 -7.27; Mo -3.88 0.93 -6.54; Mo 3.86 0.94 6.56; Mo 3.99 3.03 -5.83; Mo 2.28 -1.17 7.25; Mo -2.31 -1.18 -7.26; Mo -4.04 3.04 5.84; Mo 5.58 -1.90 -5.13; Mo -5.62 -1.90 5.16; Mo 3.98 -1.17 -7.24; Mo -4.03 -1.18 7.26; Mo -5.46 3.03 -5.82; Mo 5.42 3.04 5.85; Mo 0.71 -3.28 7.91; Mo 5.56 0.93 -6.52; Mo -0.74 -3.29 -7.98; Mo -5.61 0.93 6.57; Mo -0.86 1.62 8.64; Mo 0.82 1.62 -8.68; Mo -2.45 -3.28 7.92; Mo 2.40 -3.28 -7.94; Mo 2.30 1.63 8.66; Mo -2.32 1.62 -8.67; Mo -5.47 -1.18 -7.24; Mo 5.44 -1.18 7.28; Mo 0.72 -0.46 9.36; Mo -3.89 -3.28 -7.93; Mo 3.86 -3.28 7.96; Mo -0.75 -0.45 -9.42; Mo 3.96 1.62 -8.65; Mo -2.44 -0.46 9.37; Mo -4.02 1.62 8.67; Mo 2.39 -0.45 -9.39; Mo -3.90 -0.46 -9.37; Mo 3.88 -0.45 9.40; Mo 5.55 -3.28 -7.90; Mo -5.59 -3.28 7.97; Mo -5.48 1.62 -8.63; Mo -0.83 -2.59 10.01; Mo 5.45 1.62 8.69; Mo 0.82 -2.59 -10.06; Mo 2.29 -2.58 10.03; Mo -2.36 -2.59 -10.05; Mo 5.54 -0.46 -9.35; Mo 0.73 2.31 10.62; Mo -5.58 -0.44 9.43; Mo 3.98 -2.58 -10.02; Mo -0.78 2.35 -10.82; Mo -3.98 -2.59 10.05; Mo -2.40 2.32 10.65; Mo 2.43 2.33 -10.72; Mo -3.94 2.32 -10.64; Mo -0.84 0.23 11.59; Mo 3.83 2.33 10.73; Mo -5.51 -2.59 -10.01; Mo 0.76 0.32 -11.69; Mo 5.45 -2.59 10.06; Mo 2.36 0.26 11.62; Mo -2.33 0.28 -11.66; Mo 5.53 2.31 -10.61; Mo 0.75 -1.89 12.05; Mo 3.91 0.26 -11.62; Mo -0.81 -1.97 -12.08; Mo -4.01 0.28 11.66; Mo -5.56 2.35 10.82; Mo -2.36 -1.94 12.06; Mo 2.39 -1.93 -12.06; Mo 3.88 -1.93 12.06; Mo -5.50 0.23 -11.59; Mo -3.98 -1.94 -12.05; Mo 5.50 0.32 11.69; Mo -0.68 2.70 12.81; Mo 1.88 2.69 12.97; Mo 5.52 -1.89 -12.05; Mo -5.53 -1.97 12.09; Mo -3.17 2.61 -13.09; Mo 4.38 2.69 -12.96; Mo -5.66 2.70 -12.80"}, "run_times": ["relaxations with the learned potential PET-MAD, which propose the guest's sites, 3 runs (128 to 146 atoms): 167 to 568 s each on 16 vCPUs (AMD EPYC).", "r²SCAN relaxation, 17 runs (128 to 147 atoms): 177 to 1,255 s each on 8 vCPUs (AMD EPYC).", "r²SCAN single point, with a search for lower electronic states, in the DFT code (128 atoms): 340 s on 16 vCPUs (AMD EPYC).", "r²SCAN single point, with a search for lower electronic states, in the DFT code, 7 runs (128 to 147 atoms): 35 to 79 s each on one H100.", "PBEsol stresses of the perfect crystal, for its lattice, in the DFT code (1 atoms): 5 s on 16 vCPUs (AMD EPYC).", "PBEsol single point, with a search for lower electronic states, in the DFT code, 5 runs (128 to 146 atoms): 23 to 38 s each on one H200.", "RPBE stresses of the perfect crystal, for its lattice, in the DFT code (1 atoms): 4 s on 16 vCPUs (AMD EPYC).", "RPBE single point, with a search for lower electronic states, in the DFT code, 4 runs (128 to 146 atoms): 23 to 37 s each on one H100.", "RPBE single point, with a search for lower electronic states, in the DFT code, 3 runs (128 to 146 atoms): 22 to 32 s each on one H200.", "r²SCAN single point, with a search for lower electronic states, in the DFT code, 7 runs (146 to 147 atoms): 40 to 74 s each on one H200.", "PBEsol single point, with a search for lower electronic states, in the DFT code, 2 runs (146 atoms): 28 to 36 s each on one H100.", "r²SCAN relaxation, 3 runs (146 to 147 atoms): 13 to 16 s each on one H200.", "r²SCAN relaxation, 7 runs (146 to 147 atoms): 17 to 31 s each on one H100."]}